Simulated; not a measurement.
{"material": "Pm-3m NiAl(110) on F-43m HoNiSb(110)", "family": "metals on semiconductors and insulators", "design": {"substrate": "HoNiSb", "film": "NiAl", "fit": 1}, "method": "One abrupt interface between two stoichiometric slabs in vacuum, at 0 K, with the film strained to the substrate. Each crystal was relaxed beforehand in r²SCAN+rVV10 in VASP. The learned potential PET-MAD ranked its faces and endings, and with D3 chose the arrangement, and but for a ferromagnet set the film's thinning and inner displacements and each slab's far face, which DFT holds as they are. r²SCAN+rVV10 in our DFT code (PAW, 480 eV, dipole correction) relaxed up to 6 Å on each side of the interface, and the same atoms of each slab alone, for up to three pairs of endings. The values are those of the pair with the highest work of separation less what its two cuts cost in the potential. Band edges are those of the unstrained bulk crystals in HSE06, plus any spin–orbit shift from r²SCAN in VASP, lined up by the atoms' potentials in each slab's middle, and followed to the interface along any field there.", "check_against_measurements": {"summary": "The barriers were compared with published measurements on 249 pairs, whatever face was measured and with a pair's two barriers related by its measured gap, and were 0.45 eV off for electrons and 0.53 for holes (root mean square), with the largest misses on wide gaps. Their differences between two substrates under one metal beat predicting none, though for electrons only narrowly without the gaps of over 5 eV, but those between two metals on one substrate didn't: they were 0.44 eV off against 0.38, though 70% of those measured at 0.2 eV or more had the right sign. The works were compared with those of 62 pairs, mostly from liquid drops on ceramics or glass and then raised by 28% (the median by which the solid metals' calculated surface energies exceed their liquids' measured surface tensions), and were 0.76 J/m² too high on average, most of all on nitrides, SiC and diamond, and their differences were worse than predicting none (1.04 against 0.54 J/m²). The dipole is unchecked. Where two metals' barriers were calculated to differ by 0.65 eV or more, the measured difference was typically a third of that, so a ranking of metals is the calculation's, and may not hold in real contacts. The 25 electron barriers that were calculated at 0.6 eV or less, with 1.5 eV or more for holes, were 0.5 eV too low on average. About a fifth of the library was added after this comparison: most of its magnets, ordered alloys and semimetals, every crystal of over 24 atoms, and those with Pr, Nd or a noble gas. Eleven electron barriers with those metals, seven of them Cr's, were then 0.77 eV off, or 0.43 without Cr on BN, which was 2.2 eV too low. Three more were stopped unfinished.", "properties": {"electron barrier": {"bar": "missed, with an error in a change of substrate of 0.63 eV, against a bar of 0.40 and 1.31 for predicting no change", "least_change_taken_as_resolved": "0.65 eV"}, "hole barrier": {"bar": "missed, with an error in a change of substrate of 0.80 eV, against a bar of 0.40 and 1.71 for predicting no change", "least_change_taken_as_resolved": "0.8 eV"}}, "failed": {"a barrier's change between two metals on one substrate": "an error of 0.44 eV, against a bar of 0.40 and 0.38 for predicting no change", "work of separation": "an error in a change of 1.04 J/m², against a bar of 0.45 and 0.54 for predicting no change"}}, "known_limit": "Against measurements of liquid metals on crystals with a gap, this method's works of separation did worse than predicting no change. They are those of ideal, clean faces, and can be many times the measured ones, above all on diamond, SiC and nitrides. Where our DFT code holds a lanthanide's 4f shell in the core, it uses pslibrary's PAW files with an added f projector. That projector was set by agreement with VASP, so a repeat in VASP isn't wholly independent.", "warnings": ["The 4f electrons of Ho are held in the core, as for a trivalent atom.", "Nothing tests whether the two crystals would react, or whether this interface could be grown. Other faces, endings or oxygen contents can give very different values."], "substrate": {"formula": "HoNiSb", "space_group": "F-43m", "lattice_lengths_A": [6.273, 6.273, 6.273], "face": "(110)", "cells_in_the_ending": 1, "outer_planes_before_relaxing": "HoNiSb, HoNiSb at 2.2 Å", "hse06_gap_eV": 0.41, "spin_orbit_coupling_included": true, "bare_ionisation_energy_eV": 3.88, "bare_electron_affinity_eV": 3.47}, "film": {"formula": "NiAl", "space_group": "Pm-3m", "lattice_lengths_A": [2.857, 2.857, 2.857], "face": "(110)", "cells_in_the_ending": 1, "outer_planes_before_relaxing": "NiAl, NiAl at 2.0 Å", "bare_work_function_eV": 4.73}, "fit": "8 cells of NiAl(110) on 3 of HoNiSb(110), with [1-10] along [1-1-2], in 83.5 Å² and 186 atoms; the film is strained by −4.9% and −4.9% in the plane and +2.8% along its normal", "values": {"electron_barrier_eV": 0.1, "hole_barrier_eV": 0.31, "work_of_separation_J_per_m2": 2.06, "shortest_distance_across_A": 2.34, "interface_dipole_eV": 1.16}, "standard_errors": {}, "definitions": {"electron_barrier_eV": "The substrate's conduction edge less the Fermi level.", "hole_barrier_eV": "The Fermi level less the substrate's valence edge.", "work_of_separation_J_per_m2": "The energy to part the interface into two relaxed slabs, with the film still strained.", "shortest_distance_across_A": "The shortest distance between an atom of the substrate and one of the film.", "interface_dipole_eV": "How far joining raises the film's levels against the substrate's, from where a common vacuum level puts them."}, "search": ["the learned potential PET-MAD, with D3's dispersion, relaxed 32 placings, and has a work of separation of 2.09 J/m² for this one", "HoNiSb ends, before relaxing and in one cell of its face, in HoNiSb, HoNiSb at 2.2 Å", "NiAl ends, before relaxing and in one cell of its face, in NiAl, NiAl at 2.0 Å", "the potential has no spin, and was given Y in place of Ho"], "other_endings": [], "bonding": "shortest distance across 2.34 Å (Al–Ni, the film's atom first); contacts within 1.17 times their covalent radii and 0.7 Å of both atoms' shortest: Al–Ni 7.2 per nm² at 2.34–2.84 Å, Ni–Ni 6.0 per nm² at 2.58–2.84 Å, Ni–Sb 4.8 per nm² at 2.62–2.76 Å, Al–Sb 3.6 per nm² at 2.76–3.01 Å, Ni–Ho 6.0 per nm² at 2.83–3.43 Å, Al–Ho 6.0 per nm² at 2.89–3.13 Å", "structure": {"cell_A": [[4.436, 6.273, 0.0], [-8.871, 6.273, 0.0], [0.0, 0.0, 48.0]], "symbols": "Ho Ni Sb Ho Ni Sb Ho Ni Sb Ho Ni Sb Ho Ni Sb Ho Ni Sb Ho Ni Sb Ho Ni Sb Ho Ni Sb Ho Ni Sb Ho Ni Sb Ho Ni Sb Ho Ni Sb Ho Ni Sb Ho Ni Sb Ho Ni Sb Ho Ni Sb Ho Ni Sb Ho Ni Sb Ho Ni Sb Ho Ni Sb Ho Ni Sb Ho Ni Sb Ho Ni Sb Ho Ni Sb Ho Ni Sb Ho Ni Sb Ho Ni Sb Ho Ni Sb Ho Ni Sb Ni Al Ni Al Ni Al Ni Al Ni Al Ni Al Ni Al Ni Al Ni Al Ni Al Ni Al Ni Al Ni Al Ni Al Ni Al Ni Al Ni Al Ni Al Ni Al Ni Al Ni Al Ni Al Ni Al Ni Al Ni Al Ni Al Ni Al Ni Al Ni Al Ni Al Ni Al Ni Al Ni Al Ni Al Ni Al Ni Al Ni Al Ni Al Ni Al Ni Al Ni Al Ni Al Ni Al Ni Al Ni Al Ni Al Ni Al Ni Al", "substrate_atoms": 90, "positions_from_the_learned_potential_A": [[-2.22, 9.46, 7.51], [-4.44, 7.77, 7.71], [-2.22, 6.34, 7.45], [-4.44, 6.27, 9.77], [-2.22, 10.95, 9.77], [-4.44, 9.42, 9.75], [-2.22, 9.41, 12.01], [-4.44, 7.84, 12.01], [-2.22, 6.27, 12.01], [-4.44, 6.27, 14.23], [-6.65, 4.7, 14.23], [-4.44, 9.41, 14.23], [-2.22, 9.41, 16.45], [-4.44, 7.84, 16.45], [-2.22, 6.27, 16.45], [-4.44, 6.27, 18.66], [-2.22, 10.98, 18.66], [-4.44, 9.41, 18.66], [-2.22, 9.41, 20.88], [-4.44, 7.84, 20.88], [-2.22, 6.27, 20.88], [-4.46, 6.27, 23.07], [-2.22, 10.96, 23.13], [-4.41, 9.41, 23.12], [-2.2, 9.47, 25.44], [-4.44, 7.84, 25.32], [-2.24, 6.36, 25.17], [-4.21, 6.1, 27.53], [-2.23, 10.55, 28.12], [-4.55, 9.31, 27.5], [2.21, 3.19, 7.51], [-0.0, 1.5, 7.71], [-6.65, 6.34, 7.45], [-4.44, 12.54, 9.77], [2.22, 4.68, 9.77], [-0.0, 3.15, 9.75], [-6.65, 9.41, 12.01], [0.0, 1.57, 12.01], [-6.65, 6.27, 12.01], [0.0, 0.0, 14.23], [2.22, 4.7, 14.23], [0.0, 3.14, 14.23], [2.22, 3.14, 16.45], [0.0, 1.57, 16.45], [-6.65, 6.27, 16.45], [0.0, 0.0, 18.66], [2.22, 4.7, 18.66], [0.0, 3.14, 18.66], [2.22, 3.14, 20.88], [0.0, 1.57, 20.88], [-6.65, 6.27, 20.88], [4.43, 6.27, 23.13], [2.22, 4.71, 23.1], [-0.03, 3.13, 23.12], [2.22, 3.18, 25.29], [0.01, 1.53, 25.33], [-6.61, 6.3, 25.33], [-4.33, 12.42, 27.61], [2.18, 4.72, 27.78], [0.16, 3.03, 27.51], [-2.22, 3.19, 7.51], [-0.0, 7.77, 7.71], [2.22, 6.34, 7.45], [0.0, 6.27, 9.77], [-2.22, 4.68, 9.77], [-4.44, 3.15, 9.75], [-2.22, 3.14, 12.01], [0.0, 7.84, 12.01], [2.22, 6.27, 12.01], [0.0, 6.27, 14.23], [-2.22, 4.7, 14.23], [0.0, 9.41, 14.23], [-2.22, 3.14, 16.45], [0.0, 7.84, 16.45], [2.22, 6.27, 16.45], [0.0, 6.27, 18.66], [-2.22, 4.7, 18.66], [-4.44, 3.14, 18.66], [-2.22, 3.14, 20.88], [0.0, 7.84, 20.88], [2.22, 6.27, 20.88], [0.04, 6.28, 23.1], [-2.22, 4.7, 23.09], [-4.43, 3.14, 23.15], [-2.22, 3.2, 25.45], [0.01, 7.84, 25.35], [2.2, 6.29, 25.45], [-0.31, 6.03, 27.48], [-2.15, 3.85, 28.2], [-0.03, 9.2, 27.69], [-4.4, 9.87, 40.32], [-6.62, 9.09, 40.55], [-5.51, 8.3, 38.32], [-5.51, 10.65, 38.35], [-4.4, 9.87, 36.28], [-6.62, 9.08, 36.28], [-5.52, 8.3, 34.16], [-5.51, 10.64, 34.21], [-4.41, 9.86, 32.09], [-6.62, 9.09, 32.05], [-5.44, 8.27, 29.93], [-5.53, 10.64, 29.99], [-6.62, 6.73, 40.32], [-4.4, 12.22, 40.55], [-3.3, 11.44, 38.32], [-7.73, 7.51, 38.35], [-6.62, 6.73, 36.28], [-4.4, 12.22, 36.28], [-3.3, 11.43, 34.25], [-7.73, 7.52, 34.23], [-6.63, 6.74, 32.21], [-4.41, 12.22, 32.21], [-3.33, 11.47, 30.21], [-7.71, 7.54, 30.12], [2.25, 5.16, 40.32], [0.03, 4.38, 40.55], [1.14, 3.59, 38.32], [1.14, 5.95, 38.35], [2.25, 5.16, 36.28], [0.03, 4.38, 36.28], [1.15, 3.6, 34.16], [1.14, 5.94, 34.22], [2.25, 5.16, 32.17], [0.04, 4.37, 32.1], [1.12, 3.6, 29.95], [1.19, 5.95, 30.04], [0.03, 2.03, 40.32], [2.25, 7.52, 40.55], [3.36, 6.73, 38.32], [-1.08, 2.81, 38.35], [0.03, 2.03, 36.28], [2.25, 7.51, 36.28], [3.35, 6.73, 34.24], [-1.07, 2.81, 34.23], [0.03, 2.04, 32.17], [2.24, 7.52, 32.13], [3.39, 6.69, 30.2], [-1.11, 2.77, 30.07], [0.03, 6.73, 40.32], [-2.19, 5.95, 40.55], [-1.08, 5.16, 38.32], [-1.08, 7.51, 38.35], [0.03, 6.73, 36.28], [-2.19, 5.95, 36.28], [-1.07, 5.16, 34.22], [-1.08, 7.51, 34.22], [0.03, 6.72, 32.16], [-2.19, 5.95, 32.18], [-1.09, 5.19, 30.12], [-1.09, 7.52, 30.1], [-2.18, 3.6, 40.32], [0.03, 9.09, 40.55], [1.14, 8.3, 38.32], [-3.3, 4.38, 38.35], [-2.19, 3.59, 36.28], [0.03, 9.08, 36.28], [1.14, 8.3, 34.2], [-3.3, 4.38, 34.23], [-2.17, 3.59, 32.2], [0.04, 9.07, 32.16], [1.11, 8.3, 30.0], [-3.3, 4.41, 30.16], [-2.18, 8.3, 40.32], [-4.4, 7.52, 40.55], [-3.3, 6.73, 38.32], [-3.3, 9.08, 38.35], [-2.19, 8.3, 36.28], [-4.4, 7.51, 36.28], [-3.3, 6.74, 34.21], [-3.3, 9.08, 34.21], [-2.19, 8.3, 32.15], [-4.42, 7.52, 32.11], [-3.29, 6.72, 30.14], [-3.24, 9.09, 29.96], [-4.4, 5.16, 40.32], [-2.19, 10.65, 40.55], [-1.08, 9.87, 38.32], [-5.51, 5.95, 38.35], [-4.4, 5.16, 36.28], [-2.19, 10.65, 36.28], [-1.08, 9.86, 34.22], [-5.51, 5.95, 34.24], [-4.41, 5.16, 32.19], [-2.19, 10.66, 32.2], [-1.08, 9.88, 30.21], [-5.59, 5.94, 30.1]], "relaxed_positions_A": [[-2.22, 9.46, 7.51], [-4.44, 7.77, 7.71], [-2.22, 6.34, 7.45], [-4.44, 6.27, 9.77], [-2.22, 10.95, 9.77], [-4.44, 9.42, 9.75], [-2.22, 9.41, 12.01], [-4.44, 7.84, 12.01], [-2.22, 6.27, 12.01], [-4.44, 6.27, 14.23], [-6.65, 4.7, 14.23], [-4.44, 9.41, 14.23], [-2.22, 9.41, 16.45], [-4.44, 7.84, 16.45], [-2.22, 6.27, 16.45], [-4.44, 6.27, 18.66], [-2.22, 10.98, 18.66], [-4.44, 9.41, 18.66], [-2.22, 9.41, 20.88], [-4.44, 7.84, 20.88], [-2.22, 6.27, 20.88], [-4.46, 6.25, 23.07], [-2.22, 10.95, 23.13], [-4.42, 9.38, 23.1], [-2.2, 9.42, 25.39], [-4.45, 7.81, 25.29], [-2.24, 6.33, 25.16], [-4.2, 6.11, 27.51], [-2.17, 10.78, 27.9], [-4.55, 9.32, 27.44], [2.21, 3.19, 7.51], [-0.0, 1.5, 7.71], [-6.65, 6.34, 7.45], [-4.44, 12.54, 9.77], [2.22, 4.68, 9.77], [-0.0, 3.15, 9.75], [-6.65, 9.41, 12.01], [0.0, 1.57, 12.01], [-6.65, 6.27, 12.01], [0.0, 0.0, 14.23], [2.22, 4.7, 14.23], [0.0, 3.14, 14.23], [2.22, 3.14, 16.45], [0.0, 1.57, 16.45], [-6.65, 6.27, 16.45], [0.0, 0.0, 18.66], [2.22, 4.7, 18.66], [0.0, 3.14, 18.66], [2.22, 3.14, 20.88], [0.0, 1.57, 20.88], [-6.65, 6.27, 20.88], [4.44, 6.24, 23.11], [2.22, 4.7, 23.1], [-0.02, 3.11, 23.11], [2.21, 3.13, 25.25], [0.01, 1.49, 25.3], [-6.62, 6.24, 25.38], [-4.43, 12.43, 27.6], [2.18, 4.67, 27.65], [0.13, 3.0, 27.43], [-2.22, 3.19, 7.51], [-0.0, 7.77, 7.71], [2.22, 6.34, 7.45], [0.0, 6.27, 9.77], [-2.22, 4.68, 9.77], [-4.44, 3.15, 9.75], [-2.22, 3.14, 12.01], [0.0, 7.84, 12.01], [2.22, 6.27, 12.01], [0.0, 6.27, 14.23], [-2.22, 4.7, 14.23], [0.0, 9.41, 14.23], [-2.22, 3.14, 16.45], [0.0, 7.84, 16.45], [2.22, 6.27, 16.45], [0.0, 6.27, 18.66], [-2.22, 4.7, 18.66], [-4.44, 3.14, 18.66], [-2.22, 3.14, 20.88], [0.0, 7.84, 20.88], [2.22, 6.27, 20.88], [0.02, 6.26, 23.08], [-2.22, 4.68, 23.08], [-4.43, 3.12, 23.13], [-2.22, 3.15, 25.39], [0.01, 7.81, 25.3], [2.2, 6.26, 25.38], [-0.25, 6.0, 27.44], [-2.15, 3.9, 28.12], [-0.02, 9.2, 27.63], [-4.4, 9.9, 40.31], [-6.62, 9.12, 40.54], [-5.51, 8.33, 38.31], [-5.51, 10.68, 38.34], [-4.4, 9.9, 36.28], [-6.62, 9.11, 36.27], [-5.52, 8.33, 34.1], [-5.51, 10.66, 34.18], [-4.4, 9.89, 32.02], [-6.62, 9.13, 31.96], [-5.4, 8.31, 29.85], [-5.55, 10.67, 29.94], [-6.62, 6.76, 40.31], [-4.4, 12.25, 40.54], [-3.3, 11.46, 38.31], [-7.73, 7.54, 38.34], [-6.62, 6.76, 36.28], [-4.4, 12.25, 36.27], [-3.3, 11.46, 34.24], [-7.73, 7.55, 34.21], [-6.63, 6.76, 32.18], [-4.4, 12.24, 32.18], [-3.34, 11.51, 30.16], [-7.69, 7.58, 30.07], [2.25, 5.19, 40.31], [0.03, 4.41, 40.54], [1.14, 3.62, 38.31], [1.14, 5.98, 38.34], [2.25, 5.19, 36.28], [0.03, 4.41, 36.27], [1.15, 3.63, 34.1], [1.14, 5.98, 34.19], [2.26, 5.2, 32.15], [0.06, 4.4, 32.01], [1.1, 3.63, 29.79], [1.22, 5.97, 29.99], [0.03, 2.06, 40.31], [2.25, 7.55, 40.54], [3.36, 6.76, 38.31], [-1.08, 2.84, 38.34], [0.03, 2.05, 36.28], [2.25, 7.54, 36.27], [3.35, 6.76, 34.21], [-1.07, 2.84, 34.2], [0.03, 2.06, 32.14], [2.23, 7.55, 32.09], [3.41, 6.72, 30.21], [-1.11, 2.79, 30.01], [0.03, 6.76, 40.31], [-2.18, 5.98, 40.54], [-1.08, 5.19, 38.31], [-1.08, 7.54, 38.34], [0.03, 6.76, 36.28], [-2.19, 5.98, 36.27], [-1.07, 5.19, 34.18], [-1.08, 7.55, 34.17], [0.03, 6.75, 32.07], [-2.18, 5.98, 32.14], [-1.09, 5.22, 30.07], [-1.1, 7.54, 30.0], [-2.18, 3.63, 40.31], [0.03, 9.12, 40.54], [1.14, 8.33, 38.31], [-3.3, 4.41, 38.34], [-2.19, 3.62, 36.28], [0.03, 9.11, 36.27], [1.14, 8.33, 34.16], [-3.29, 4.41, 34.2], [-2.17, 3.63, 32.14], [0.04, 9.11, 32.08], [1.1, 8.32, 29.91], [-3.3, 4.43, 30.09], [-2.18, 8.33, 40.31], [-4.4, 7.55, 40.54], [-3.3, 6.76, 38.31], [-3.3, 9.11, 38.34], [-2.19, 8.33, 36.28], [-4.4, 7.54, 36.27], [-3.3, 6.76, 34.16], [-3.3, 9.11, 34.17], [-2.2, 8.34, 32.06], [-4.43, 7.56, 32.05], [-3.29, 6.76, 30.1], [-3.23, 9.16, 29.86], [-4.4, 5.19, 40.31], [-2.18, 10.68, 40.54], [-1.08, 9.9, 38.31], [-5.51, 5.98, 38.34], [-4.4, 5.19, 36.28], [-2.19, 10.68, 36.27], [-1.08, 9.89, 34.18], [-5.51, 5.98, 34.21], [-4.41, 5.2, 32.13], [-2.19, 10.68, 32.13], [-1.07, 9.91, 30.08], [-5.6, 5.97, 30.04]], "largest_force_eV_per_A": 0.026}, "run_times": ["structure search with the learned potential PET-MAD and D3 (186 atoms): 262 s on 16 vCPUs (AMD EPYC).", "r²SCAN+rVV10 potentials and edges of a bulk crystal in our DFT code (3 atoms): 6 s on 16 vCPUs (AMD EPYC).", "HSE06 band edges of a bulk crystal in our DFT code (3 atoms): 23 s on 16 vCPUs (AMD EPYC).", "r²SCAN+rVV10 relaxation of a slab in our DFT code, 3 runs (90 to 186 atoms): 82 to 1,081 s each on 16 vCPUs (AMD EPYC, Intel Xeon).", "r²SCAN+rVV10 single point of a slab in our DFT code, 3 runs (90 to 186 atoms): 89 to 2,237 s each on 16 vCPUs (AMD EPYC, Intel Xeon)."]}